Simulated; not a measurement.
{"formula": "VSeI", "space_group": "I-4m2", "property": "magnetic ground state among collinear orders", "method": {"name": "r²SCAN+rVV10", "program": "dft", "known_error": "On insulators without a U in our tests, it told rightly whether a magnet has a net moment or is an antiferromagnet in 124 of 135, missed measured ordered moments by 0.4 μB on average, and gave an order to 9 of 22 that really have none. Its competing phases and elements may have used any of our builds. Put on one zero, their energies agreed within 0.13 meV per atom in nine of ten, but about one magnetic run in fifty ended in another state."}, "notes": ["The moments are spins alone, and a site's is that within a sphere whose radius is about 0.4 of its atom's shortest bond.", "The values with spin–orbit coupling rest on a further run, with no atom moved and the spins started along c. All the others leave it out.", "Without a U, the gap in r²SCAN+rVV10 of a compound with moments on an open d shell can be several times too narrow."], "caution": "Some of these results are doubtful; see the notes after them.", "structure": {"cell": {"a": 7.707, "c": 10.508}, "sites": [["V", "8i", 0.2238, 0, 0.0978], ["Se", "8i", 0.2334, 0, 0.8688], ["I", "8i", 0.2563, 0, 0.3765]], "relaxed_in": "r²SCAN+rVV10", "starting_structure": "a guess, made by putting other elements into another crystal's structure, and relaxing or resizing it with learned potentials"}, "values": {"magnetic_order": "antiferromagnetic", "kind_of_order_is_decided_in_this_method": false, "net_moment_μB_per_formula_unit": 0.0, "site_moments_μB": {"V": [1.86, -1.86], "Se": [0.12, -0.12]}, "with_spin_orbit": {"sizes_of_spin_moments_μB": {"V": 1.86}}, "without_it_on_the_same_k_points": {"sizes_of_spin_moments_μB": {"V": 1.86}}, "list_of_orders": [{"order": "parallel spins", "energy_meV_per_magnetic_atom": 0}, {"order": "spins opposed in 2/3 of the V–V pairs at 3.17 Å, none at 4.38 Å and 2/3 at 6.57 Å", "energy_meV_per_magnetic_atom": 7.7}, {"order": "the ground state's order (spins opposed in none of the V–V pairs at 3.17 Å, 2/3 at 4.38 Å and 2/3 at 6.57 Å)", "energy_meV_per_magnetic_atom": 12.6}, {"order": "spins opposed in 2/3 of the V–V pairs at 3.17 Å, 2/3 at 4.38 Å and 1/3 at 6.57 Å", "energy_meV_per_magnetic_atom": 14.8}]}, "ground_state": {"method": "r²SCAN+rVV10", "program": "dft", "energy_above_hull_meV_per_atom": 16}, "notes_on_the_results": {"notes": ["By their coarse meshes of k-points, the list's energies can be several meV off.", "The crystal's relaxation began in space group F-43m with 12 atoms in the primitive cell, and didn't keep that symmetry.", "The magnetic order is undecided, since the states that were compared may fill their orbitals differently. The values are for the one that ends lowest. Spins are parallel out to 4.26 Å, and opposed in all of the V–V pairs at 4.39 Å. The spins form (001) layers 2.1 to 3.2 Å apart, two up and two down. In the usual cubic axes of the undistorted crystal, they are (100) layers.", "This is the lowest state found from 20 collinear starts. The list's distances and energies, per V, are from rougher runs with fewer k-points, on one structure from earlier in the search, far from the final one. With the two compared states relaxed and with the full k-points, this state lies 40 meV per V below parallel spins. The list leaves out further states, from +20 up. In the list, the states at 0 and +12.6 are metals.", "This order ends lower than in the list, after a relaxation that strains the crystal by up to 2.1% and shifts atoms by up to 0.13 Å.", "The starting structure's symmetry leaves electrons in a partly filled degenerate level, which this order's lower symmetry splits. Parallel spins weren't found with it split alike, so the difference between the two isn't a coupling of spins alone."]}}